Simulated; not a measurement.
{"formula": "Y3ScS6", "space_group": "P2_1/m", "property": "band gap", "method": {"name": "HSE06, without phonons or spin–orbit coupling, but for the values that name the coupling", "program": "dft", "known_error": "In our tests on 150 semiconductors to which it gave 1 to 4 eV, HSE06 missed the measured gap by 0.3 eV on average, and was up to about 1 eV too narrow in ionic ones."}, "structure": {"cell": {"a": 10.799, "b": 3.874, "c": 11.169, "beta": 108.26}, "sites": [["Y", "2e", 0.0471, 0.25, 0.1974], ["Y", "2e", 0.4388, 0.25, 0.3343], ["Y", "2e", 0.6845, 0.25, 0.0089], ["Sc", "2e", 0.1538, 0.25, 0.5825], ["S", "2e", 0.1107, 0.25, 0.9585], ["S", "2e", 0.3858, 0.25, 0.56], ["S", "2e", 0.4787, 0.25, 0.1131], ["S", "2e", 0.7447, 0.25, 0.7752], ["S", "2e", 0.8099, 0.25, 0.2633], ["S", "2e", 0.92, 0.25, 0.5908]], "relaxed_in": "r²SCAN", "starting_structure": "a guess, made by putting other elements into another crystal's structure, and relaxing or resizing it with learned potentials"}, "values": {"band_gap_eV": 1.85, "gap_type": "direct", "valence_top_at": "Γ", "conduction_bottom_at": "Γ", "least_direct_gap_eV": 1.85, "band_gap_with_spin_orbit_eV": 1.84}, "ground_state": {"method": "r²SCAN", "program": "dft", "energy_above_hull_meV_per_atom": 12, "band_gap_eV": 1.33, "magnetic_order": "none"}, "notes_on_the_results": {"notes": ["The gap with spin–orbit coupling is HSE06's, less the 0.01 eV that the coupling takes from the gap in r²SCAN on this structure."]}, "run_times": {"this_property": ["HSE06 single point with band energies (20 atoms, 48 k-points, bands at 2 k-points): 44 s on 32 vCPUs (AMD EPYC).", "r²SCAN+SOC single point with band energies (20 atoms, 24 k-points, with a search for the band edges over many further k-points): 26 s on 16 vCPUs (AMD EPYC).", "Together these used 30 vCPU-minutes.", "Of these, the runs added for a study of the band edges with spin–orbit coupling (methods run: r²SCAN+SOC) used 6.9 vCPU-minutes.", "A calculation may also rest on runs that weren't added for it."]}}